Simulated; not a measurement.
{"formula": "Ra2MnAs2", "space_group": "Ibam", "property": "magnetic ground state among collinear orders", "method": {"name": "r²SCAN+rVV10", "program": "dft", "known_error": "On insulators without a U in our tests, it told rightly whether a magnet has a net moment or is an antiferromagnet in 124 of 135, missed measured ordered moments by 0.4 μB on average, and gave an order to 9 of 22 that really have none."}, "notes": ["The moments are spins alone, and a site's is that within a sphere whose radius is about 0.4 of its atom's shortest bond.", "The values with spin–orbit coupling rest on a further run, with no atom moved and the spins started along c. All the others leave it out.", "Nearly all the compounds of Ra from which the hull is built are copies of like elements' compounds, so a missing competing phase is likelier than usual.", "Without a U, the gap in r²SCAN+rVV10 of a compound with moments on an open d shell can be several times too narrow."], "caution": "Some of these results are doubtful; see the notes after them.", "values": {"magnetic_order": "antiferromagnetic", "kind_of_order_is_decided_in_this_method": true, "net_moment_μB_per_formula_unit": 0.0, "site_moments_μB": {"Mn": [4.07, -4.07]}, "with_spin_orbit": {"sizes_of_spin_moments_μB": {"Mn": 4.07}}, "without_it_on_the_same_k_points": {"sizes_of_spin_moments_μB": {"Mn": 4.07}}, "list_of_orders": [{"order": "the ground state's order (spins opposed in all of the Mn–Mn pairs at 3.34 Å, all at 7.15 Å and half at 7.78 Å)", "energy_meV_per_magnetic_atom": -148}, {"order": "spins opposed in all of the Mn–Mn pairs at 3.34 Å, none at 7.15 Å and all at 7.78 Å", "energy_meV_per_magnetic_atom": -148}, {"order": "spins opposed in all of the Mn–Mn pairs at 3.34 Å, none at 7.15 Å and none at 7.78 Å", "energy_meV_per_magnetic_atom": -146}, {"order": "spins opposed in half of the Mn–Mn pairs at 3.34 Å, none at 7.15 Å and half at 7.78 Å", "energy_meV_per_magnetic_atom": -84}, {"order": "parallel spins", "energy_meV_per_magnetic_atom": 0}]}, "structure": {"cell": {"a": 7.156, "b": 13.82, "c": 6.587}, "sites": [["Ra", "8j", 0.1839, 0.3574, 0], ["Mn", "4a", 0, 0, 0.25], ["As", "8j", 0.1972, 0.1045, 0]], "relaxed_in": "r²SCAN+rVV10", "starting_structure": "a guess, made by putting other elements into another crystal's structure, with its cell estimated from like compounds, by learned potentials and a fit to DFT's volumes"}, "ground_state": {"method": "r²SCAN+rVV10", "program": "dft", "energy_above_hull_meV_per_atom": 0}, "notes_on_the_results": {"notes": ["By their coarse meshes of k-points, the list's energies can be several meV off.", "Spins are opposed in all of the Mn–Mn pairs at 3.29 Å.", "This is the lowest state found from eight collinear starts. The list's distances and energies, per Mn, are from rougher runs with fewer k-points, on the structure relaxed from parallel spins. With the two compared states relaxed and with the full k-points, this state lies 157 meV per Mn below parallel spins. The list leaves out further states, from −81 up."]}}